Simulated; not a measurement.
{"reaction": "Co(acac)2 + AlI3 → Co(acac)I + Al(acac)I2", "what": "Exchange of ligands in the gas: acac on Co changes places with I on the Al of AlI3.", "abbreviations": {"acac": "acetylacetonate, C5H7O2"}, "about": "One reaction of two uncharged molecules in the gas. The first is a precursor for atomic layer or chemical vapour deposition, a fragment of one or the product of its earlier exchanges, and the other a co-reactant, etchant, by-product or radical that it may meet. Such reactions run where doses overlap, and are only analogues of those on a surface. The reaction was listed by rule, so the same pair may react faster in another way, and its molecules may never have been made. Each is taken as a monomer, though some, such as BH3 and many of Al's, dimerise. Formulas show which atoms are joined, and no multiple bonds.", "method": {"program": "PySCF 2.15.1, in Gaussian basis sets with density fitting. Elements beyond Kr have scalar-relativistic core potentials, and lighter ones no relativity.", "search": "The learned potential OrbMol-v2 searched each molecule's shapes, conformers and spins. It sought the path from random guesses with the bonds half made, and by drawing the free molecules together, and followed each saddle down on both sides. Isomers of one complex are taken to interconvert freely.", "structures": "The lowest few forms of each molecule and the lowest path's saddles were relaxed in ωB97X-D3(BJ), in def2-TZVP with def2-SVP on C and H. So were that path's intermediates, and the reactants' complex and the deepest one where the potential binds them by over 34 kJ/mol, in one whole spin. That functional also gave the harmonic vibrations (by finite differences), the dipoles, the Mayer bond orders and the Hirshfeld charges, whose free atoms are spherical, spin-restricted Hartree–Fock ones.", "energies": "Single points on those structures in def2-TZVPD, with no counterpoise correction. ωB97M-V is the main method, and each molecule has the spin that is lowest in it. Open shells are unrestricted, and so is a singlet saddle, pair's complex or molecule with a partly filled d shell, where ωB97X-D3(BJ) finds that lower. Those states were tested for stability only in that functional, from which the others start. The d⁰ molecules of Cr, Ru and Os were tested too, unless a doubt says otherwise, but are taken as open shells only where all four functionals prefer that by 8 kJ/mol or more, since exact exchange favours it. Other singlet molecules are restricted and untested. r²SCAN has no exact exchange, and usually puts barriers too low. Spin–orbit coupling is left out, but for the levels of free O, OH and halogen atoms, which are from separate first-order PBE0 runs in our DFT code.", "thermal_terms": "Ideal gases at 1 bar, of rigid rotors with unscaled harmonic vibrations, each in one conformer. The entropy of modes under about 100 cm⁻¹ is damped by Grimme's formula. All the methods share these terms."}, "known_errors": ["Against measurements on small molecules, ωB97M-V missed three of our five marks. Its reaction enthalpies are off by 7 kJ/mol on average (8%) in 27 cases with no transition metal, which passed, and by 20 (24%) in 14 with one, which missed. Its 16 rates of abstraction are off threefold on average, which passed. Its 12 other rates are off twentyfold, and their changes between like cases by 106%, which missed. The worst are its only two of transition metals: Ti(NMe2)4 with NH3 is ten million times too slow, for no known reason, and Fe(CO)4 with H2, which changes spin, 20,000 times too fast. Its 20 activation energies are off by 7 kJ/mol (42%), which missed. In that order CCSD(T), which lacks that Ti case, is off by 6%, 16%, elevenfold, eightfold and 21%. Four more cases have no calculated rate. Nearly all the rates are of silanes and germanes, and none is of Mo, W, Ru, Rh or Ir, nor of an exchange between centres, a silylation, an addition to an oxo or a transfer of O.", "In 47 random cases with a rate, most of them small, a separate search from other random starts gave one over ten times higher in 1 (2%), by 300,000 times, and over ten times lower in 2.", "DFT refines only the potential's lowest saddle for a stage, unless that fails. "], "molecules": {"Co(acac)2": {"spin": "quartet", "reacting_bonds": ["Co–O 1.95 Å, order 0.48; summed over that group's 2 donor atoms, 0.97"], "charges_e": ["Co +0.43"], "dipole_D": 0.01, "symmetry_number": 4}, "AlI3": {"spin": "singlet", "reacting_bonds": ["Al–I 2.43 Å, order 1.29"], "charges_e": ["Al +0.35"], "dipole_D": 0.01, "symmetry_number": 6}, "Co(acac)I": {"spin": "quartet", "reacting_bonds": ["Co–I 2.45 Å, order 1.10"], "charges_e": ["Co +0.38"], "dipole_D": 6.37, "symmetry_number": 2}, "Al(acac)I2": {"spin": "singlet", "reacting_bonds": ["Al–O 1.80 Å, order 0.80; summed over that group's 2 donor atoms, 1.59"], "charges_e": ["Al +0.38"], "dipole_D": 7.44, "symmetry_number": 2}}, "reaction_enthalpy_at_298_K_kJ_mol": {"ωB97M-V": -121.2, "PW6B95-D3(BJ)": -115.5, "PBE0-D3(BJ)": -113.7, "r²SCAN-D4": -120.5, "range": "7.5 kJ/mol, 6% of their mean size", "signs": "agree"}, "of_which_zero_point_kJ_mol": 2.6, "reaction_entropy_at_298_K_J_mol_K": 9.8, "ωB97M-V_reaction_free_energy_at_1_bar_kJ_mol": {"100 °C": -124.9, "200 °C": -125.9, "300 °C": -126.9, "400 °C": -127.9}, "paths": [{"whole_spin": "quartet", "tries": 192, "path": "The lowest found, which DFT didn't confirm whole, so it has no rate. A lower one may exist.", "stages": [{"no_barrier": "On the potential the free reactants can fall together into an intermediate with both the old and the new bonds with no barrier. ωB97X-D3(BJ) single points at 19 places on that approach, from +5 to -193 kJ/mol over those molecules in their lowest spins, show none over 4 kJ/mol, though one between two of them wouldn't show, and that functional and basis tend to bind more than ωB97M-V does."}, {"no_saddle_in_DFT": "The potential has one between an intermediate with both the old and the new bonds and the products' complex. Its run crashed, or ran out of time or memory."}], "lowest_complexes_found": [{"what": "the products' complex", "enthalpy_over_the_free_reactants_at_298_K_kJ_mol": {"ωB97M-V": -217.2, "PW6B95-D3(BJ)": -213.3, "PBE0-D3(BJ)": -206.8, "r²SCAN-D4": -207.3, "range": "10.4 kJ/mol, 5% of their mean size", "signs": "agree"}, "entropy_at_298_K_J_mol_K": -190.7, "parting": ["Co–O 3.54 Å, order 0.00", "Al–I 4.74 Å, order 0.00"], "forming": ["Co–I 2.50 Å, order 0.95", "Al–O 1.82 Å, order 0.80; summed over that group's 2 donor atoms, 1.55"], "other_bonds_between_the_two": ["Co–I 2.59 Å, order 0.66", "O–Al 1.94 Å, order 0.51"], "charge_on_the_first_reactants_atoms_e": 0.22, "spin_on_them": 2.79}, {"what": "an intermediate with both the old and the new bonds", "enthalpy_over_the_free_reactants_at_298_K_kJ_mol": {"ωB97M-V": -166.9, "PW6B95-D3(BJ)": -162.9, "PBE0-D3(BJ)": -158.4, "r²SCAN-D4": -153.5, "range": "13.4 kJ/mol, 8% of their mean size", "signs": "agree"}, "entropy_at_298_K_J_mol_K": -180.2, "parting": ["Co–O 2.00 Å, order 0.42; summed over that group's 2 donor atoms, 0.58", "Al–I 2.55 Å, order 0.84"], "forming": ["Co–I 2.70 Å, order 0.52", "Al–O 1.79 Å, order 0.75"], "charge_on_the_first_reactants_atoms_e": 0.14, "spin_on_them": 2.93}, {"what": "the reactants' complex", "enthalpy_over_the_free_reactants_at_298_K_kJ_mol": {"ωB97M-V": -108.9, "PW6B95-D3(BJ)": -97.9, "PBE0-D3(BJ)": -100.9, "r²SCAN-D4": -87.2, "range": "21.7 kJ/mol, 22% of their mean size", "signs": "agree"}, "entropy_at_298_K_J_mol_K": -177.9, "parting": ["Co–O 2.06 Å, order 0.37; summed over that group's 2 donor atoms, 0.69", "Al–I 2.54 Å, order 0.91"], "forming": ["Co–I 2.72 Å, order 0.47", "Al–O 3.46 Å, order 0.00"], "other_bonds_between_the_two": ["C–Al 2.07 Å, order 0.67"], "charge_on_the_first_reactants_atoms_e": 0.17, "spin_on_them": 2.94}]}], "run_times": ["search over shapes, conformers and spins, with the learned potential OrbMol-v2 (29 atoms): 114 s on 16 vCPUs (Intel Xeon).", "ωB97X-D3(BJ) relaxations and vibrations, and single points in four functionals, in PySCF (29 atoms): 11,269 s on 16 vCPUs (Intel Xeon).", "search over shapes, conformers and spins, with the learned potential OrbMol-v2, 3 runs (4 to 17 atoms): 13 to 49 s each on 4 vCPUs (AMD EPYC, Intel Xeon).", "ωB97X-D3(BJ) relaxations and vibrations, and single points in four functionals, in PySCF, 3 runs (4 to 17 atoms): 127 to 4,153 s each on 8 vCPUs (AMD EPYC).", "search for a reaction's path, with the learned potential OrbMol-v2, 2 runs (33 atoms): 2,070 to 2,576 s each on 16 vCPUs (AMD EPYC).", "ωB97X-D3(BJ) single points along a path, in PySCF (33 atoms): 20,611 s on 32 vCPUs (AMD EPYC).", "a saddle search in PySCF, with no result as it passed its time limit: 60,004 s on 32 vCPUs (AMD EPYC).", "a saddle search in PySCF, with no result as it passed its time limit: 60,004 s on 60 vCPUs (AMD EPYC).", "ωB97X-D3(BJ) relaxation of a complex, its vibrations, and single points in four functionals, in PySCF, 3 runs (33 atoms): 26,051 to 28,095 s each on 32 vCPUs (AMD EPYC)."]}